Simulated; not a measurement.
{"material": "LiAg2Al", "structure_type": "space group Fm-3m", "space_group": "Fm-3m (225)", "method": "Plane-wave PAW DFT, on a perfect, fully ordered crystal. r²SCAN, PBEsol and RPBE each relaxed it at 0 K within its space group, and searched its primitive cell for a lower electronic or magnetic state. Each keeps its own lattice. The main method is r²SCAN, whose lattice and moments any further method takes, with no such search. Spin–orbit coupling is left out unless it's named. The values are thermal means at 295 K over the interpolated bands' Fermi surface, of both spins. ρλ is the resistivity times the mean free path if every state has the same path, and at equal specularity and reflection a lower one usually means that walls and grain boundaries cost less. Its mean is that of the mean conductivity. The ballistic conductance is per area of the named plane. Sheets are counted in the double-zone scheme where the space group sticks bands together. A separate HSE06 run did search for a lower state, and the doubts give its result. These values have no lab check of their own.", "conventional_cell_by_method": {"r²SCAN": {"a_A": 6.286}, "PBEsol": {"a_A": 6.238}, "RPBE": {"a_A": 6.4207}}, "primitive_cell_in_r²SCAN": {"vectors_A": [[0.0, 3.143, 3.143], [3.143, 0.0, 3.143], [3.143, 3.143, 0.0]], "fractional_sites": [["Li", 0.0, 0.0, 0.0], ["Ag", 0.25, 0.25, 0.25], ["Ag", 0.75, 0.75, 0.75], ["Al", 0.5, 0.5, 0.5]]}, "by_method": {"r²SCAN": {"rho_lambda_1e-16_ohm_m2": 8.77, "ballistic_conductance_1e15_S_m2": {"(001)": 0.853, "(110)": 0.842, "(111)": 0.87, "mean over all planes": 0.855}, "area_of_both_spins_per_A2": 34.9, "mean_speed_1e5_m_s": 13.1, "states_per_eV_and_atom": 0.26}, "PBEsol": {"rho_lambda_1e-16_ohm_m2": 8.64, "ballistic_conductance_1e15_S_m2": {"(001)": 0.866, "(110)": 0.856, "(111)": 0.883, "mean over all planes": 0.868}, "area_of_both_spins_per_A2": 35.4, "mean_speed_1e5_m_s": 12.5, "states_per_eV_and_atom": 0.269}, "RPBE": {"rho_lambda_1e-16_ohm_m2": 9.1, "ballistic_conductance_1e15_S_m2": {"(001)": 0.829, "(110)": 0.81, "(111)": 0.836, "mean over all planes": 0.824}, "area_of_both_spins_per_A2": 33.6, "mean_speed_1e5_m_s": 12.2, "states_per_eV_and_atom": 0.287}, "r²SCAN with spin–orbit coupling": {"rho_lambda_1e-16_ohm_m2": 8.82, "ballistic_conductance_1e15_S_m2": {"(001)": 0.847, "(110)": 0.838, "(111)": 0.866, "mean over all planes": 0.85}, "area_of_both_spins_per_A2": 34.7, "mean_speed_1e5_m_s": 13.0, "states_per_eV_and_atom": 0.26}, "LAK": {"rho_lambda_1e-16_ohm_m2": 8.74, "ballistic_conductance_1e15_S_m2": {"(001)": 0.856, "(110)": 0.844, "(111)": 0.873, "mean over all planes": 0.858}, "area_of_both_spins_per_A2": 35.0, "mean_speed_1e5_m_s": 13.1, "states_per_eV_and_atom": 0.26}, "TASK": {"rho_lambda_1e-16_ohm_m2": 8.8, "ballistic_conductance_1e15_S_m2": {"(001)": 0.847, "(110)": 0.84, "(111)": 0.87, "mean over all planes": 0.853}, "area_of_both_spins_per_A2": 34.8, "mean_speed_1e5_m_s": 14.1, "states_per_eV_and_atom": 0.241}, "HSE06": {"rho_lambda_1e-16_ohm_m2": 8.73, "ballistic_conductance_1e15_S_m2": {"(001)": 0.859, "(110)": 0.845, "(111)": 0.875, "mean over all planes": 0.859}, "area_of_both_spins_per_A2": 35.0, "mean_speed_1e5_m_s": 14.3, "states_per_eV_and_atom": 0.239}}, "mean_rho_lambda": {"range_across_methods_as_percent_of_their_mean": 5.2, "over_copper's_in_the_same_functional": {"r²SCAN": 1.33, "PBEsol": 1.32, "RPBE": 1.31, "r²SCAN with spin–orbit coupling": 1.34, "LAK": 1.33, "TASK": 1.34, "HSE06": 1.33}}, "sheets_in_r²SCAN_at_0_K_with_at_least_1_percent_of_the_area": [{"copies": 1, "form": "open", "percent_of_the_area": 45.0, "mean_speed_1e5_m_s": 13.7}, {"copies": 1, "form": "open", "percent_of_the_area": 42.0, "mean_speed_1e5_m_s": 11.9}, {"copies": 1, "form": "closed, around holes", "percent_of_the_area": 13.0, "mean_speed_1e5_m_s": 14.9}], "percent_of_the_projected_states_within_0.1_eV_of_the_Fermi_level_in_r²SCAN": {"Li s": 4, "Li p": 3, "Ag s": 8, "Ag p": 9, "Ag d": 12, "Al s": 7, "Al p": 56}, "notes_on_the_results": {"doubts": ["In HSE06 the program warned of a possible lower state, with a gap or unpaired spins, though true metals can get that warning too. A search of the primitive cell found none."]}, "run_times": ["r²SCAN relaxation of the crystal, with a search for lower electronic states, in the DFT code (4 atoms): 19 s on 32 vCPUs (AMD EPYC).", "PBEsol relaxation of the crystal, with a search for lower electronic states, in the DFT code (4 atoms): 18 s on 32 vCPUs (Intel Xeon).", "RPBE relaxation of the crystal, with a search for lower electronic states, in the DFT code (4 atoms): 26 s on 32 vCPUs (AMD EPYC 9755).", "r²SCAN Fermi surface, in the DFT code (4 atoms): 15 s on 16 vCPUs (Intel Xeon Platinum 8259CL).", "PBEsol Fermi surface, in the DFT code (4 atoms): 11 s on 16 vCPUs (Intel Xeon Platinum 8259CL).", "RPBE Fermi surface, in the DFT code (4 atoms): 8 s on 16 vCPUs (Intel Xeon Platinum 8488C).", "r²SCAN with spin–orbit coupling Fermi surface, in the DFT code (4 atoms): 18 s on 16 vCPUs (Intel Xeon Platinum 8488C).", "LAK Fermi surface, in the DFT code (4 atoms): 10 s on 16 vCPUs (Intel Xeon 6975P-C).", "TASK Fermi surface, in the DFT code (4 atoms): 9 s on 16 vCPUs (Intel Xeon 6975P-C).", "HSE06 Fermi surface, in the DFT code (4 atoms): 16 s on 16 vCPUs (Intel Xeon 6975P-C).", "HSE06 Fermi surface after a search for lower electronic states, in the DFT code (4 atoms): 72 s on 16 vCPUs (Intel Xeon 6975P-C)."]}